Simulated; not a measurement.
{"film": "amorphous InGaZnO₄ (cooled at 270 K/ps)", "defect": "an oxygen vacancy", "series": "Oxygen vacancies in amorphous InGaZnO₄ (cooled at 270 K/ps), from site to site", "method": "Plane-wave PAW DFT in our DFT code, at the one k-point (¼, ¼, ¼) and at the film's own fixed lattice. r²SCAN found the structures, with the middle of a smooth cutoff at 330 eV in the searches and then at 540 eV. HSE06, DD-PBE0 and HISS are single points at those structures, at 510 eV. DD-PBE0 has 1/ε∞ = 0.279 of exact exchange, by the film's calculated ε∞, and HISS is a double range-separated hybrid. An even number of electrons was relaxed without spin, and then tested for a lower magnetic state in r²SCAN, but in the hybrids only at saddles with a narrow gap. \"HSE06, relaxed\" is no single point, but has each structure converged again in HSE06. At each charge DFT relaxed starting structures about the site, and for a full shell that stayed there a learned potential proposed more. The lowest form at the site was taken, which needn't be the lowest in the cell. Where hops were searched, it then settled, step by step, into any lower minimum that it reaches with its electrons kept, either over less than 0.2 eV or, if that minimum is no hop away, by a way no higher than its lowest hop. Values are for the settled form unless they say otherwise. A vacancy lies at that O site of the perfect film which is left over when all O are matched to those by the least movement, so it can move while trapped electrons stay on some of the same metals. An ionised one often settles at another site, and its main level then includes that move. Annealing, which wasn't done, would let an ionised one find lower sites and the glass close up further about it, and so raise its levels. A hop moves an O or H by over 1.5 Å to another site, or changes what an H is bonded to. It keeps any trapped electrons at every minimum and saddle on its way, and in r²SCAN has a barrier back of at least 0.15 eV. Its barrier is r²SCAN's highest saddle over the start, with no zero-point energy or correction for images. Where it has several, those within 0.1 eV of that one were tested too, and some lower ones, as where its prefactor is large. Its rate adds the waiting time over any of them that lengthens the wait by a quarter or more in some method. An untested one may still be the slowest. A rate is along that one way, and counts no time in any minimum but the start. A hop's end may fall further. A single hop may be undone, so these aren't the activation energies of diffusion. Climbing-image nudged elastic bands (NEBs) ran towards the likeliest neighbouring minima. A saddle was sought at each hump, and any that converged was relaxed down both sides, until saddles, or NEBs with no hump, joined the two ends, or a few rounds had run. The lowest hops found are given, with each sort of end in turn. Rates are from harmonic transition-state theory with quantum modes and no thermal expansion, times Skodje and Truhlar's tunnelling factor for a parabolic barrier. A prefactor is one saddle's rate divided by exp(−barrier/kT), so it includes the zero-point energy, which the barrier leaves out. Every method's rate has r²SCAN's prefactor, in which any other mode within 15 cm⁻¹ of zero counts as 15. The modes are the whole cell's, at the lower cutoff. Structures and charges are r²SCAN's. In, Ga and Zn count as bonded to O within 2.65, 2.35 and 2.5 Å, and to H within 2.45, 2.2 and 2.25. A bond to O is broken or made if it passes that by 0.15 Å on both sides. Coordinates are in Å from the O, the vacant site, the H or the middle of two H.", "film's_making": "The film is modelled by 8 cubic, periodic and stoichiometric cells of 168 atoms, with no surface and no hydrogen of their own. A learned potential cooled each from a melt, at 270 K/ps from 1,900 to 700 K, at no pressure. r²SCAN relaxed the cells to zero pressure, though a cube keeps a shear stress of about 1 GPa, and aged them: it put a vacancy (neutral, and +2) or a proton at each O, or a hydride beside each metal atom, relaxed, undid that and relaxed again, and kept any form that was over 0.04 eV lower with no O–O or metal–metal bond. A wider search can still find lower ones. A sputtered or ALD film isn't made so, and its structure may differ.", "known_errors": "At 34 sites r²SCAN's search was repeated with twice the effort and another seed. Of their 50 lowest barriers, 37 stayed within 0.05 eV. The rest moved by a median of 24%, and three several-fold, mostly as the defect began in another form. At the full cutoff and with opposite finite differences, 12 hops' r²SCAN prefactors moved by 0.08 of a decade (root mean square; 20%), but the harmonic approximation itself wasn't tested. Converged again in cells eight times as large, in r²SCAN at the lower cutoff, 61 barriers moved by 0.10 eV (root mean square; 12% of their mean), and most where the defect rearranges the film widely. Nine more had saddles whose filled level lay over r²SCAN's conduction edge or within 0.3 eV of it, and at least four of those ionised. Even with their electrons kept at the defect, the nine fell by 25% on average (17% in HSE06 at those structures), and two by over 75%. At the same structures, 31 r²SCAN barriers differed in VASP by 0.05 eV (root mean square; 6%). Against the RPA at the same structures, 36 barriers of defects with H were on average 12% lower in r²SCAN, and 7 to 8% in HSE06 and DD-PBE0, while HISS's scattered by 12%. For 24 of bare vacancies, the root mean square difference was 5% in HSE06 and DD-PBE0, 10% in r²SCAN and 14% in HISS. ", "lab_check": "We found no measured barrier or rate that is known to be this defect's, so these values are unchecked. Models of films' anneals and transistors' drift that were built on like calculations have missed their tests against measurements.", "cell": {"atoms": "In24 Ga24 Zn24 O96", "side_Å": 12.87, "film's_density_g/cm³": 5.75}, "site": "cell 4, site 136 (InZn2), an O that was chosen at random, apart from its cell's others, but its defect then led to a lower form of the cell, in which it needn't be a typical one", "charges": [{"charge": "+2", "start": {"vacant_O_site_in_the_perfect_film": {"its_metals_(and_how_many_O_each_has)": "Zn at 1.86 Å (4 O), Zn at 1.91 Å (4 O), In at 2.05 Å (5 O)", "Bader_charge_e": -1.28, "electron's_potential_energy_over_the_mean_at_O_eV": 0.44}}, "search": "13 relaxations at neighbouring places, 37 NEBs and 40 saddles", "hops": [{"hop": "the vacancy moves", "saddles_on_the_way": 1, "film's_change": {"furthest_move": "O by 1.89 Å", "move_over_0.5_Å": "2 O and 1 Zn", "bonds_broken": "1 In–O, 1 Ga–O and 1 Zn–O", "bonds_made": "2 In–O, 1 Ga–O and 1 Zn–O"}, "saddle": {"its_unstable_mode_moves_most": "O", "moving_O's_metals": "In at 2.02 Å (4 O), In at 2.10 Å (6 O)", "atoms_within_3.5_Å_of_the_moving_O_xyz": "O 0.00 0.00 0.00; In -1.49 1.01 -0.91; In 1.93 0.29 0.76; Zn -0.07 -1.46 -2.05; O 1.90 -1.99 0.34; Zn -0.38 -0.04 2.78; Zn -1.93 -1.95 0.70; O -0.83 -2.69 -0.69; O -1.21 -0.01 -2.77; O 1.00 1.24 2.60; O -0.73 2.94 -0.71; O -1.77 -1.20 2.52; O 2.25 2.46 0.55; O 1.87 -1.30 -2.56", "imaginary_wavenumber_cm⁻¹": 97}, "end": {"metals_about_the_emptied_site": "In3Ga"}, "end_over_the_start_eV": {"r²SCAN": 0.29, "HSE06": 0.43, "DD-PBE0": 0.46, "HISS": 0.58, "HSE06, relaxed": 0.43}, "barrier_eV": {"r²SCAN": 0.55, "HSE06": 0.64, "DD-PBE0": 0.66, "HISS": 0.77, "HSE06, relaxed": 0.64}, "barrier's_range_across_methods": {"eV": 0.22, "percent_of_their_mean": 33}, "zero-point_change_eV": -0.06, "rates": {"100 °C": {"prefactor_THz": 110.0, "log10_of_the_rate_per_second": {"r²SCAN": 6.6, "HSE06": 5.4, "DD-PBE0": 5.1, "HISS": 3.7, "HSE06, relaxed": 5.4}, "range_in_decades": 2.9}, "250 °C": {"prefactor_THz": 91.0, "log10_of_the_rate_per_second": {"r²SCAN": 8.6, "HSE06": 7.8, "DD-PBE0": 7.6, "HISS": 6.6, "HSE06, relaxed": 7.8}, "range_in_decades": 2.1}, "400 °C": {"prefactor_THz": 84.0, "log10_of_the_rate_per_second": {"r²SCAN": 9.8, "HSE06": 9.2, "DD-PBE0": 9.0, "HISS": 8.2, "HSE06, relaxed": 9.1}, "range_in_decades": 1.6}}}, {"hop": "the vacancy moves", "saddles_on_the_way": 1, "film's_change": {"furthest_move": "O by 1.90 Å", "move_over_0.5_Å": "4 O and 2 Zn", "bonds_broken": "4 Zn–O", "bonds_made": "2 In–O and 1 Zn–O"}, "saddle": {"its_unstable_mode_moves_most": "O", "moving_O's_metals": "Zn at 1.81 Å (4 O), Zn at 1.87 Å (4 O), Zn at 2.15 Å (5 O)", "atoms_within_3.5_Å_of_the_moving_O_xyz": "O 0.00 0.00 0.00; Zn 1.05 1.07 1.01; Zn -0.68 -1.04 -1.40; Zn -0.02 -1.60 1.44; O 1.02 -0.09 2.58; O -0.68 -2.86 0.00; O -2.56 -1.01 -1.25; O 0.69 -1.76 -2.54; In 0.27 1.79 -2.63; O 2.09 -2.53 0.26; O -0.10 2.52 2.13; Zn -2.63 0.04 2.27; O -2.20 -1.81 2.00", "imaginary_wavenumber_cm⁻¹": 94}, "end": {"metals_about_the_emptied_site": "In3Zn"}, "end_over_the_start_eV": {"r²SCAN": -0.66, "HSE06": -0.68, "DD-PBE0": -0.68, "HISS": -0.7, "HSE06, relaxed": -0.69}, "barrier_eV": {"r²SCAN": 0.64, "HSE06": 0.63, "DD-PBE0": 0.64, "HISS": 0.63, "HSE06, relaxed": 0.61}, "barrier's_range_across_methods": {"eV": 0.03, "percent_of_their_mean": 5}, "zero-point_change_eV": 0.0, "rates": {"100 °C": {"prefactor_THz": 12.0, "log10_of_the_rate_per_second": {"r²SCAN": 4.4, "HSE06": 4.6, "DD-PBE0": 4.5, "HISS": 4.5, "HSE06, relaxed": 4.9}, "range_in_decades": 0.5}, "250 °C": {"prefactor_THz": 13.0, "log10_of_the_rate_per_second": {"r²SCAN": 6.9, "HSE06": 7.0, "DD-PBE0": 7.0, "HISS": 7.0, "HSE06, relaxed": 7.3}, "range_in_decades": 0.3}, "400 °C": {"prefactor_THz": 13.0, "log10_of_the_rate_per_second": {"r²SCAN": 8.3, "HSE06": 8.4, "DD-PBE0": 8.4, "HISS": 8.4, "HSE06, relaxed": 8.6}, "range_in_decades": 0.3}}}, {"hop": "the vacancy moves", "saddles_on_the_way": 2, "film's_change": {"furthest_move": "O by 2.74 Å", "move_over_0.5_Å": "3 O", "bonds_broken": "1 In–O, 1 Ga–O and 1 Zn–O", "bonds_made": "2 In–O, 1 Ga–O and 1 Zn–O"}, "saddle": {"its_unstable_mode_moves_most": "O", "moving_O's_metals": "Zn at 1.81 Å (4 O), In at 2.15 Å (6 O), In at 2.62 Å (5 O)", "atoms_within_3.5_Å_of_the_moving_O_xyz": "O 0.00 0.00 0.00; Zn -0.62 -1.08 1.32; In 1.88 -0.64 -0.83; In -1.20 -0.13 -2.32; Ga -0.28 1.98 1.70; O 0.81 0.06 -2.58; O 2.22 1.53 -0.93; O -1.66 0.77 2.23; O -1.01 1.94 -2.19; Ga 0.91 2.11 -2.17; O 0.47 -1.15 3.12; O 1.57 -2.79 -1.14; O -1.17 3.17 0.55; O 2.88 -1.67 0.93; O 1.28 2.94 1.30", "imaginary_wavenumber_cm⁻¹": 152}, "end": {"metals_about_the_emptied_site": "InGaZn2"}, "end_over_the_start_eV": {"r²SCAN": 0.36, "HSE06": 0.43, "DD-PBE0": 0.45, "HISS": 0.47, "HSE06, relaxed": 0.42}, "barrier_eV": {"r²SCAN": 0.95, "HSE06": 0.96, "DD-PBE0": 0.96, "HISS": 0.92, "HSE06, relaxed": 0.96}, "barrier's_range_across_methods": {"eV": 0.04, "percent_of_their_mean": 4}, "zero-point_change_eV": 0.02, "rates": {"100 °C": {"prefactor_THz": 2.2, "log10_of_the_rate_per_second": {"r²SCAN": -0.4, "HSE06": -0.6, "DD-PBE0": -0.7, "HISS": -0.1, "HSE06, relaxed": -0.6}, "range_in_decades": 0.6}, "250 °C": {"prefactor_THz": 2.5, "log10_of_the_rate_per_second": {"r²SCAN": 3.3, "HSE06": 3.2, "DD-PBE0": 3.1, "HISS": 3.5, "HSE06, relaxed": 3.2}, "range_in_decades": 0.4}, "400 °C": {"prefactor_THz": 2.7, "log10_of_the_rate_per_second": {"r²SCAN": 5.3, "HSE06": 5.2, "DD-PBE0": 5.2, "HISS": 5.5, "HSE06, relaxed": 5.2}, "range_in_decades": 0.3}}}]}, {"charge": "0", "start": {"vacant_O_site_in_the_perfect_film": {"its_metals_(and_how_many_O_each_has)": "Zn at 1.86 Å (4 O), Zn at 1.91 Å (4 O), In at 2.05 Å (5 O)", "Bader_charge_e": -1.28, "electron's_potential_energy_over_the_mean_at_O_eV": 0.44}, "trapped_electrons": {"of_the_highest_filled_level": "Zn with 3 O has 15% (and gains 0.48 e), In with 4 O has 12% (and gains 0.48 e), Zn with 3 O has 10% (and gains 0.28 e)", "closest_of_those_metals": "Zn–Zn at 2.68 Å, against 3.22 in the perfect film"}}, "search": "14 relaxations at neighbouring places, 13 NEBs and 14 saddles", "ionising": "It can give electrons to the conduction band. In r²SCAN the lowest such way found has its top 1.46 eV over the start. That is only an upper bound, and has no rate, since the band lies well over its true edge at this k-point. That way is lower than any hop that was found at this charge, so in r²SCAN it would probably ionise first.", "hops": [{"hop": "the vacancy moves", "saddles_on_the_way": 1, "film's_change": {"furthest_move": "O by 2.76 Å", "move_over_0.5_Å": "1 O and 1 Zn", "bonds_broken": "2 In–O and 1 Ga–O", "bonds_made": "2 Zn–O"}, "saddle": {"its_unstable_mode_moves_most": "O", "moving_O's_metals": "In at 2.05 Å (6 O), In at 2.06 Å (4 O), Zn at 2.23 Å (3 O)", "atoms_within_3.5_Å_of_the_moving_O_xyz": "O 0.00 0.00 0.00; In 1.83 0.22 0.90; In -1.83 0.65 -0.70; Zn -0.95 -0.14 2.02; Zn -0.35 -1.62 -2.12; O 1.68 -2.15 0.46; O 0.54 1.00 2.68; O -1.07 2.67 -0.62; O -1.04 -2.81 -0.68; O -1.52 -0.17 -2.69; Zn -2.31 -2.02 0.56; O 1.99 2.37 0.64; Ga 0.75 3.10 -0.55; O 1.61 -1.48 -2.50; O 3.24 0.13 -0.74; In 2.16 0.59 -2.50", "imaginary_wavenumber_cm⁻¹": 203}, "end": {"trapped_electrons": {"of_the_highest_filled_level": "In with 5 O has 14% (and gains 0.47 e), In with 5 O has 8% (and gains 0.27 e), In with 4 O has 6% (and gains 0.21 e)", "closest_of_those_metals": "In–In at 3.22 Å, against 3.28 in the perfect film"}, "metals_about_the_emptied_site": "In3Ga"}, "end_over_the_start_eV": {"r²SCAN": 0.8, "HSE06": 0.8, "DD-PBE0": 0.85, "HISS": 0.96}, "barrier_eV": {"r²SCAN": 1.62, "HSE06": 1.75, "DD-PBE0": 1.83, "HISS": 2.03}, "barrier's_range_across_methods": {"eV": 0.4, "percent_of_their_mean": 22}, "zero-point_change_eV": -0.04, "rates": {"100 °C": {"prefactor_THz": 68.0, "log10_of_the_rate_per_second": {"HSE06": -9.8, "DD-PBE0": -10.9, "HISS": -13.6}, "range_in_decades": 3.8}, "250 °C": {"prefactor_THz": 62.0, "log10_of_the_rate_per_second": {"HSE06": -3.1, "DD-PBE0": -3.8, "HISS": -5.7}, "range_in_decades": 2.7}, "400 °C": {"prefactor_THz": 60.0, "log10_of_the_rate_per_second": {"HSE06": 0.7, "DD-PBE0": 0.1, "HISS": -1.4}, "range_in_decades": 2.1}}, "notes": ["At the saddle, in r²SCAN, the highest filled level lies over the conduction edge or within 0.3 eV of it, so in a larger cell the band may take its electrons.", "At the end, in r²SCAN, the highest filled level lies over the conduction edge or within 0.3 eV of it, so in a larger cell the band may take its electrons."]}], "notes": ["At the start, relaxing in HSE06 led to another structure, with a move of 0.6 Å, so that has no value."]}], "note_on_the_runs": "A run of rough relaxations has up to four, with the time of all and the steps of the longest.", "run_times": ["rough r²SCAN relaxations of a search, in our DFT code, 31 runs (167 atoms): 80 to 498 s each on 8 vCPUs (AMD EPYC, Intel Xeon).", "rough r²SCAN bands, with their saddles and descents, in our DFT code, 224 runs (167 atoms): 101 to 2,288 s each on 8 vCPUs (AMD EPYC, Intel Xeon).", "r²SCAN saddle search and single point, in our DFT code, 5 runs (167 atoms): 272 to 503 s each on 8 vCPUs (AMD EPYC).", "single points in HSE06, DD-PBE0, HISS, with the search for lower states, in our DFT code, 8 runs (167 atoms): 36 to 123 s each on one H200.", "HSE06 saddle search and single point, in our DFT code, 4 runs (167 atoms): 33 to 35 s each on one H200.", "r²SCAN relaxation and single point, in our DFT code, 4 runs (167 atoms): 219 to 265 s each on 8 vCPUs (AMD EPYC).", "HSE06 relaxation and single point, in our DFT code, 4 runs (167 atoms): 19 to 31 s each on one H200.", "the whole cell's rough r²SCAN force constants, by finite differences, in our DFT code, 6 runs (167 atoms): 147 to 188 s each on one H200."]}